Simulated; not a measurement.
{"reaction": "YCp3 + N2H4 → Y(NH2NH)Cp2 + CpH", "what": "Protolysis in the gas: the NH2NH of N2H4 takes the place of Cp on Y, and that leaves with its H.", "abbreviations": {"CpH": "cyclopentadiene, C5H6", "Cp": "cyclopentadienyl, C5H5"}, "about": "One reaction of two uncharged molecules in the gas. The first is a precursor for atomic layer or chemical vapour deposition, a fragment of one or the product of its earlier exchanges, and the other a co-reactant, etchant, by-product or radical that it may meet. Such reactions run where doses overlap, and are only analogues of those on a surface. The reaction was listed by rule, so the same pair may react faster in another way, and its molecules may never have been made. Each is taken as a monomer, though some, such as BH3 and many of Al's, dimerise. Formulas show which atoms are joined, and no multiple bonds.", "method": {"program": "PySCF 2.15.1, in Gaussian basis sets with density fitting. Elements beyond Kr have scalar-relativistic core potentials, and lighter ones no relativity.", "search": "The learned potential OrbMol-v2 searched each molecule's shapes, conformers and spins. It sought the path from random guesses with the bonds half made, and by drawing the free molecules together, and followed each saddle down on both sides. Isomers of one complex are taken to interconvert freely.", "structures": "The lowest few forms of each molecule and the lowest path's saddles were relaxed in ωB97X-D3(BJ), in def2-TZVP with def2-SVP on C and H. So were that path's intermediates, and the reactants' complex and the deepest one where the potential binds them by over 34 kJ/mol, in one whole spin. That functional also gave the harmonic vibrations (by finite differences), the dipoles, the Mayer bond orders and the Hirshfeld charges, whose free atoms are spherical, spin-restricted Hartree–Fock ones.", "energies": "Single points on those structures in def2-TZVPD, with no counterpoise correction. ωB97M-V is the main method, and each molecule has the spin that is lowest in it. Open shells are unrestricted, and so is a singlet saddle, pair's complex or molecule with a partly filled d shell, where ωB97X-D3(BJ) finds that lower. Those states were tested for stability only in that functional, from which the others start. The d⁰ molecules of Cr, Ru and Os were tested too, unless a doubt says otherwise, but are taken as open shells only where all four functionals prefer that by 8 kJ/mol or more, since exact exchange favours it. Other singlet molecules are restricted and untested. r²SCAN has no exact exchange, and usually puts barriers too low. Spin–orbit coupling is left out, but for the levels of free O, OH and halogen atoms, which are from separate first-order PBE0 runs in our DFT code.", "thermal_terms": "Ideal gases at 1 bar, of rigid rotors with unscaled harmonic vibrations, each in one conformer. The entropy of modes under about 100 cm⁻¹ is damped by Grimme's formula. All the methods share these terms.", "rates": "Transition-state theory from the free reactants over each saddle, with Eckart's tunnelling. That is in series with their meeting, as hard spheres 5 Å across, and with the products' parting, by detailed balance with such a meeting (or for a single product, with its falling apart at kT/h). They're forward rates, in the limit of high pressure, with any complex in a steady state. An error of 10 kJ/mol changes one eightfold at 300 °C. The shared entropies' error can be tenfold too, and isn't in the spread."}, "known_errors": ["Against measurements on small molecules, ωB97M-V missed three of our five marks. Its reaction enthalpies are off by 7 kJ/mol on average (8%) in 27 cases with no transition metal, which passed, and by 20 (24%) in 14 with one, which missed. Its 16 rates of abstraction are off threefold on average, which passed. Its 12 other rates are off twentyfold, and their changes between like cases by 106%, which missed. The worst are its only two of transition metals: Ti(NMe2)4 with NH3 is ten million times too slow, for no known reason, and Fe(CO)4 with H2, which changes spin, 20,000 times too fast. Its 20 activation energies are off by 7 kJ/mol (42%), which missed. In that order CCSD(T), which lacks that Ti case, is off by 6%, 16%, elevenfold, eightfold and 21%. Four more cases have no calculated rate. Nearly all the rates are of silanes and germanes, and none is of Mo, W, Ru, Rh or Ir, nor of an exchange between centres, a silylation, an addition to an oxo or a transfer of O.", "In 47 random cases with a rate, most of them small, a separate search from other random starts gave one over ten times higher in 1 (2%), by 300,000 times, and over ten times lower in 2.", "DFT refines only the potential's lowest saddle for a stage, unless that fails. "], "molecules": {"YCp3": {"spin": "singlet", "reacting_bonds": ["Y–C 2.64 Å, order 0.29; summed over that group's 5 donor atoms, 1.49"], "charges_e": ["Y +0.56"], "dipole_D": 0.02, "symmetry_number": 3}, "N2H4": {"spin": "singlet", "reacting_bonds": ["H–N 1.02 Å, order 0.99"], "dipole_D": 2.04, "symmetry_number": 2}, "Y(NH2NH)Cp2": {"spin": "singlet", "reacting_bonds": ["Y–N 2.17 Å, order 0.71; summed over that group's 2 donor atoms, 1.11"], "charges_e": ["Y +0.57"], "dipole_D": 2.26, "symmetry_number": 1}, "CpH": {"spin": "singlet", "reacting_bonds": ["H–C 1.11 Å, order 0.92"], "dipole_D": 0.49, "symmetry_number": 2}}, "reaction_enthalpy_at_298_K_kJ_mol": {"ωB97M-V": 46.9, "PW6B95-D3(BJ)": 56.1, "PBE0-D3(BJ)": 46.1, "r²SCAN-D4": 39.3, "range": "16.8 kJ/mol, 36% of their mean size", "signs": "agree"}, "of_which_zero_point_kJ_mol": -8.2, "ωB97M-V_reaction_free_energy_at_1_bar_kJ_mol": {"100 °C": 30.7, "200 °C": 26.6, "300 °C": 22.4, "400 °C": 18.2}, "paths": [{"whole_spin": "singlet", "tries": 240, "path": "The lowest found. A lower one may exist.", "stages": [{"saddle_between": "the reactants' complex and the products' complex, by descents on the potential, whose saddle is like this one", "imaginary_mode_cm-1": "1122i", "enthalpy_over_the_free_reactants_at_298_K_kJ_mol": {"ωB97M-V": 50.3, "PW6B95-D3(BJ)": 52.1, "PBE0-D3(BJ)": 37.5, "r²SCAN-D4": 22.9, "range": "29.2 kJ/mol, 72% of their mean size", "signs": "agree"}, "of_which_zero_point_kJ_mol": -13.2, "entropy_at_298_K_J_mol_K": -162.3, "parting": ["Y–C 2.80 Å, order 0.27; summed over that group's 5 donor atoms, 0.53", "H–N 1.44 Å, order 0.27"], "forming": ["Y–N 2.31 Å, order 0.53; summed over that group's 2 donor atoms, 0.91", "H–C 1.31 Å, order 0.57"], "charge_on_the_first_reactants_atoms_e": -0.04, "structure_Å": "Y 0.00 0.00 0.00; C 2.26 0.91 -1.12; H 2.71 1.82 -0.72; C 2.53 -0.41 -0.70; H 3.23 -0.71 0.09; C 1.76 -1.29 -1.51; H 1.75 -2.38 -1.45; C 1.00 -0.50 -2.41; H 0.32 -0.88 -3.17; C 1.31 0.86 -2.17; H 0.91 1.72 -2.71; C 1.44 0.98 3.33; H 2.17 0.70 4.10; C 0.13 1.54 3.63; H -0.44 1.35 4.53; C -0.31 2.24 2.53; H -1.28 2.71 2.41; C 0.74 2.23 1.53; H 0.72 2.77 0.58; C 1.83 1.54 2.05; H 2.80 1.39 1.57; C -1.98 0.77 -1.55; H -1.71 1.26 -2.48; C -2.16 -0.62 -1.36; H -2.08 -1.39 -2.13; C -2.51 -0.84 0.00; H -2.74 -1.80 0.46; C -2.53 0.42 0.65; H -2.74 0.59 1.71; C -2.19 1.41 -0.30; H -2.13 2.48 -0.12; N 0.03 -0.96 2.10; H -0.70 -1.18 2.76; H 0.98 -0.13 2.80; N 0.24 -2.07 1.19; H 1.10 -2.57 1.39; H -0.53 -2.73 1.22"}], "lowest_complexes_found": [{"what": "the reactants' complex", "enthalpy_over_the_free_reactants_at_298_K_kJ_mol": {"ωB97M-V": -84.8, "PW6B95-D3(BJ)": -84.1, "PBE0-D3(BJ)": -80.1, "r²SCAN-D4": -84.7, "range": "4.7 kJ/mol, 6% of their mean size", "signs": "agree"}, "entropy_at_298_K_J_mol_K": -154.8, "parting": ["Y–C 2.67 Å, order 0.30; summed over that group's 5 donor atoms, 1.37", "H–N 1.01 Å, order 0.98"], "forming": ["Y–N 2.51 Å, order 0.34; summed over that group's 2 donor atoms, 0.36", "H–C 2.60 Å, order 0.00"], "charge_on_the_first_reactants_atoms_e": -0.2}]}], "rates": {"°C": [100, 200, 300, 400], "log10_rate_constant_cm3_per_molecule_and_s": {"ωB97M-V": [-21.7, -20.1, -19.0, -18.2], "PW6B95-D3(BJ)": [-22.2, -20.5, -19.3, -18.4], "PBE0-D3(BJ)": [-20.2, -18.8, -17.9, -17.3], "r²SCAN-D4": [-18.1, -17.2, -16.6, -16.1], "range": [4.1, 3.3, 2.7, 2.3]}, "ωB97M-V_log10_chance_per_collision": [-12.3, -10.8, -9.7, -8.9], "ωB97M-V_limited_at_300_°C_by": "a saddle", "ωB97M-V_tunnelling_factor_at_the_highest_saddle": [1.7, 1.4, 1.3, 1.2]}, "run_times": ["search over shapes, conformers and spins, with the learned potential OrbMol-v2, 2 runs (26 to 31 atoms): 178 to 227 s each on 16 vCPUs (AMD EPYC).", "ωB97X-D3(BJ) relaxations and vibrations, and single points in four functionals, in PySCF, 2 runs (26 to 31 atoms): 2,847 to 5,385 s each on 16 vCPUs (AMD EPYC).", "search over shapes, conformers and spins, with the learned potential OrbMol-v2, 2 runs (6 to 11 atoms): 16 to 20 s each on 4 vCPUs (AMD EPYC).", "ωB97X-D3(BJ) relaxations and vibrations, and single points in four functionals, in PySCF, 2 runs (6 to 11 atoms): 35 to 154 s each on 4 vCPUs (AMD EPYC).", "search for a reaction's path, with the learned potential OrbMol-v2, 2 runs (37 atoms): 3,355 to 4,090 s each on 16 vCPUs (AMD EPYC).", "ωB97X-D3(BJ) saddle search and vibrations, and single points in four functionals, in PySCF (37 atoms): 9,298 s on 16 vCPUs (Intel Xeon).", "ωB97X-D3(BJ) relaxation of a complex, its vibrations, and single points in four functionals, in PySCF (37 atoms): 6,118 s on 16 vCPUs (AMD EPYC)."]}